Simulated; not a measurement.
{"series": "Adsorption of MoCl5 on bixbyite Y₂O₃(111)", "what_changes": "how the surface is ended", "about": "These values are gathered from the members' own records, and the series may have further members that aren't given here. A pair of members is compared in the methods that have both. The methods disagree on it if two put it in opposite orders, each by more than any stated margin, and it's otherwise too close to tell if one is within that margin. Signs are counted likewise. A percentage is null where the mean size is within the margin. Agreement between methods doesn't show that they're right.", "quantities": [{"quantity": "adsorption energy, in eV", "methods_and_checks": ["Plane-wave PAW DFT, with one adsorbate in a periodic slab's cell. A learned potential proposed the poses, r²SCAN+rVV10 relaxed the best, and the other functionals took its lowest structure, which they relaxed again on metals and left as it was elsewhere, so another form may be lower in them. Each value is for the lowest structure found in which the adsorbate stays whole, counted from the clean slab and the free adsorbate, and is negative for binding. A member that reacted in every start, or in effect in its lowest structure, is missing. Reactions weren't searched for and no barrier was calculated, so a member with no remark on a lower product may be only metastable too. Members can also differ in their cell, as each one's coverage shows, and unlike surfaces in their slab's thickness and in how fully they're ended."], "members": [{"member": "bare bixbyite Y₂O₃(111)", "note": "0.5 per nm²; Mo bonded to the surface's O at 1.80 Å; the search also met a lower product of a reaction, at -4.59 eV in r²SCAN+rVV10; its class is unchecked against measurements", "r²SCAN+rVV10": -4.29, "rev-vdW-DF2": -3.8, "RPBE-D3": -3.82, "HSE06-D3": -4.52, "ωB97M-V": -4.46}, {"member": "fluorinated bixbyite Y₂O₃(111), with 3.1 bridging F per nm²", "note": "0.5 per nm²; Mo bonded to the surface's O at 1.83 Å; its class is unchecked against measurements", "r²SCAN+rVV10": -3.33, "rev-vdW-DF2": -2.82, "RPBE-D3": -2.76, "HSE06-D3": -3.53, "ωB97M-V": -3.48}, {"member": "hydroxylated bixbyite Y₂O₃(111), with 3.1 bridging OH per nm²", "note": "0.5 per nm²; Mo bonded to the surface's O at 1.79 Å, hydrogen-bonded, with 1 Y–O bond of the slab opened; the search also met a lower product of a reaction, at -4.49 eV in r²SCAN+rVV10; its class is unchecked against measurements", "r²SCAN+rVV10": -3.99, "rev-vdW-DF2": -3.49, "RPBE-D3": -3.58, "HSE06-D3": -4.27, "ωB97M-V": -4.14}], "agreement": {"margin": 0.05, "all methods": {"on_each_member's_sign": {"agree": 3, "disagree": 0}, "on_each_pair's_order": {"agree": 3, "disagree": 0}}, "rev-vdW-DF2 against r²SCAN+rVV10": {"on_each_member's_sign": {"agree": 3, "disagree": 0}, "on_each_pair's_order": {"agree": 3, "disagree": 0}, "mean_difference": 0.5, "mean_absolute_difference_as_percent_of_the_mean_size": 12.9, "mean_absolute_difference_in_changes_between_members_as_percent_of_their_mean_size": 2.1}, "RPBE-D3 against r²SCAN+rVV10": {"on_each_member's_sign": {"agree": 3, "disagree": 0}, "on_each_pair's_order": {"agree": 3, "disagree": 0}, "mean_difference": 0.483, "mean_absolute_difference_as_percent_of_the_mean_size": 12.5, "mean_absolute_difference_in_changes_between_members_as_percent_of_their_mean_size": 16.7}, "HSE06-D3 against r²SCAN+rVV10": {"on_each_member's_sign": {"agree": 3, "disagree": 0}, "on_each_pair's_order": {"agree": 3, "disagree": 0}, "mean_difference": -0.237, "mean_absolute_difference_as_percent_of_the_mean_size": 6.1, "mean_absolute_difference_in_changes_between_members_as_percent_of_their_mean_size": 8.3}, "ωB97M-V against r²SCAN+rVV10": {"on_each_member's_sign": {"agree": 3, "disagree": 0}, "on_each_pair's_order": {"agree": 3, "disagree": 0}, "mean_difference": -0.157, "mean_absolute_difference_as_percent_of_the_mean_size": 4.0, "mean_absolute_difference_in_changes_between_members_as_percent_of_their_mean_size": 2.1}}}]}